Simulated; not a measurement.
{"title": "Diffusion of Pt through Ta₂AlC, as an interstitial", "series": ["Guests in Ta₂AlC, between the sites", "Pt in conducting carbides, between the sites"], "method": "Plane-wave PAW DFT in our DFT code, in a neutral periodic cell of the ideal crystal, of fixed size, at 0 K, with no zero-point energy or spin–orbit coupling. The learned potential PET-OMat-S 1.0 proposed starting structures, and gives none of the values. r²SCAN relaxed them with quicker settings: a 2×2×2 k-mesh, a smearing of 0.2 eV, coarser grids, larger cores for a host's late metals, and plane waves that fade out around 390 eV. r²SCAN's energies are single points at those structures, on a 6×6×5 mesh (interpolated from a coarser one) with that cutoff at 570 eV and a search for lower electronic and magnetic states, and are extrapolated from a smearing of 0.1 eV to none. PBEsol, RPBE and optB86b-vdW gave single points on the coarse mesh, with spin only where r²SCAN has moments and with those structures stretched to each one's own lattice, and take r²SCAN's correction for the mesh. Tantalum has 13 valence electrons.", "search": "The potential found 16 forms and tried 43 paths between them. r²SCAN then made 16 relaxations, screened the saddles that could matter by single points, and made 8 climbing-image elastic bands, from bent starts. No saddle's vibrations were calculated. The search lets the guest push out a host atom that stays near, but adds no other defect to the ideal crystal. This is diffusion through the perfect lattice, while in a real film grain boundaries are often much faster.", "definitions": "The migration barrier is the highest saddle of the lowest path found on which the guest can travel without end, over the defect's lowest form. The highest saddle over the guest's own element is the solution energy plus the barrier. The guest comes from face-centred cubic Pt. The host's formation energy takes its carbon from diamond. A relaxation volume is by how much the defect would swell the crystal at a fixed shape (which the bulk modulus also assumes), and directions are on the conventional cell's three axes.", "known_errors": "Interstitials' barriers in compounds haven't been checked against measurements. In tests, a final mesh 1.6 times as dense moved 9 barriers by 0.01 eV on average (0.4% of their size, and 0.03 eV at most), and 21 vacancies' formation energies by 0.03 eV on average (1.4% of their size, and 0.13 eV at most). Cells of twice the size moved 14 barriers by 0.09 eV on average (3.0% of their size, and 0.39 eV at most), and 12 vacancies' formation energies by 0.07 eV on average (2.3% of their size, and 0.29 eV at most). VASP in our DFT code's place moved 7 barriers by 0.01 eV on average (0.3% of their size, and 0.02 eV at most), and 4 vacancies' formation energies by 0.01 eV on average (0.3% of their size, and 0.02 eV at most). The search can miss a lower path or form. Of 53 routes that a test searched again, twice as hard and with other potentials, 4 ended with a saddle or a resting form over 0.1 eV lower, and 2 with one that much higher, by up to 23% of the barrier. ", "host": {"name": "Ta₂AlC", "structure": "layered MAX phase", "space_group": "P6_3/mmc (194)", "r²SCAN lattice constants, Å": [3.076, 3.076, 13.93], "r²SCAN bulk modulus, GPa": 205, "supercell": "128 sites, at least 12.3 Å from their images", "formation energy, eV per atom": {"r²SCAN": -0.62, "PBEsol": -0.58, "RPBE": -0.56, "optB86b-vdW": -0.57}, "r²SCAN mean Bader charges, e": {"Ta": 1.03, "Al": -0.08, "C": -1.97}}, "values": {"migration barrier, eV": {"r²SCAN": 0.64, "PBEsol": 0.62, "RPBE": 0.56, "optB86b-vdW": 0.58}, "solution energy, eV": {"r²SCAN": -0.22, "PBEsol": -0.11, "RPBE": -0.11, "optB86b-vdW": -0.11}, "highest saddle over the guest's own element, eV": {"r²SCAN": 0.43, "PBEsol": 0.51, "RPBE": 0.46, "optB86b-vdW": 0.47}, "directions": "That barrier is for travel within the (0 0 1) plane or any equivalent.", "migration barrier in all three dimensions (an upper bound), eV": {"r²SCAN": 11.2, "PBEsol": 11.03, "RPBE": 10.51, "optB86b-vdW": 10.81}, "agreement": "r²SCAN, PBEsol, RPBE and optB86b-vdW put the migration barrier from 0.56 to 0.64 eV, a spread of 12% of r²SCAN's value."}, "rates": {"about": "Each is log₁₀ of a rate in s⁻¹, as ν exp(−E/kT) with that functional's energy. ν is 1.3 THz, the frequency in a sine-shaped well of the limiting hop's r²SCAN height, length and mass. That leaves out the entropy and the number of equivalent hops, which can add two or more decades, and an error of 0.1 eV is 0.75 decades at 400 °C.", "one interstitial's passages over the highest saddle": {"100 °C": {"r²SCAN": 3.4, "PBEsol": 3.8, "RPBE": 4.5, "optB86b-vdW": 4.3}, "400 °C": {"r²SCAN": 7.3, "PBEsol": 7.5, "RPBE": 7.9, "optB86b-vdW": 7.8}, "800 °C": {"r²SCAN": 9.1, "PBEsol": 9.2, "RPBE": 9.5, "optB86b-vdW": 9.4}}}, "the lowest form, in r²SCAN": {"form": "The guest lies off the sites, 1.76 Å from the nearest.", "guest's nearest atoms' distances, Å": {"Al": [2.28, 2.29, 2.29], "Ta": [2.85, 2.85, 2.85, 2.85, 2.85, 2.85]}, "guest's moment, μB": 0.0, "relaxation volume, Å³": 14.8, "atoms around the guest (x y z from it, Å)": "Al 0.00 -2.28 0.00; Al 1.95 1.20 0.00; Al -1.95 1.20 0.00; Ta -1.54 -0.88 -2.23; Ta 1.54 -0.88 -2.23; Ta -1.54 -0.88 2.23; Ta 1.54 -0.88 2.23; Ta 0.00 1.78 -2.22; Ta 0.00 1.78 2.23; C 0.00 0.01 -3.48; C 0.00 0.02 3.48"}, "the highest saddle, in r²SCAN": {"on a hop in which": "the guest moves 3.1 Å", "guest's nearest atoms' distances, Å": {"Al": [2.3, 2.53, 2.56], "Ta": [2.58, 2.58]}, "guest's moment, μB": 0.0, "relaxation volume, Å³": 14.4, "atoms around the guest (x y z from it, Å)": "Al -2.01 1.13 0.00; Al 2.51 0.32 0.00; Al 0.92 -2.38 0.00; Ta 0.97 -0.60 -2.31; Ta 0.97 -0.60 2.31; Al 0.95 2.94 0.00; Ta -0.63 2.12 -2.21; Ta -0.63 2.12 2.21; Ta -2.18 -0.57 -2.21; Ta -2.18 -0.57 2.21; Al -2.11 -2.39 0.00"}, "path": {"about": "Energies here are r²SCAN's with the quicker settings, over form A, which is the lowest with the final ones. These hops can be repeated without end, and each round advances the guest by 2.66 Å along [1 2 0] on average.", "forms": {"A": {"energy, eV": 0.0, "form": "The guest lies off the sites, 1.76 Å from the nearest."}}, "hops": [{"from": "A", "to": "A", "in which": "the guest moves 3.1 Å", "top, eV": 0.69}]}, "run_times": ["r²SCAN relaxation of the perfect supercell, in our DFT code (128 atoms): 80 s on 16 vCPUs (AMD EPYC).", "r²SCAN single points at the full cutoff, on the fine mesh with a search for lower electronic states, and on the coarse mesh, in our DFT code, 4 runs (128 to 129 atoms): 40 to 49 s each on one H100.", "single points in PBEsol, RPBE, optB86b-vdW, in our DFT code, 2 runs (128 to 129 atoms): 16 to 39 s each on one H100.", "relaxations of a reference crystal or molecule in each functional, in our DFT code, 10 runs (1 to 8 atoms): 6 to 70 s each on 8 vCPUs (AMD EPYC, AMD EPYC 9755).", "a search for forms and paths with the learned potential PET-OMat-S 1.0, which only proposes structures (129 atoms): 1,483 s on 8 vCPUs (AMD EPYC).", "a stretch of the search for the lowest path, which is many r²SCAN relaxations and elastic bands, in our DFT code (129 atoms): 398 s on one H100."]}